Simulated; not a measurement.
{"reaction": "MoOF4 + SiH2I2 → MoOF3I + SiH2FI", "what": "Exchange of ligands in the gas: F on Mo changes places with I on the Si of SiH2I2.", "about": "One reaction of two uncharged molecules in the gas. The first is a precursor for atomic layer or chemical vapour deposition, a fragment of one or the product of its earlier exchanges, and the other a co-reactant, etchant, by-product or radical that it may meet. Such reactions run where doses overlap, and are only analogues of those on a surface. The reaction was listed by rule, so the same pair may react faster in another way, and its molecules may never have been made. Each is taken as a monomer, though some, such as BH3 and many of Al's, dimerise. Formulas show which atoms are joined, and no multiple bonds.", "method": {"program": "PySCF 2.15.1, in Gaussian basis sets with density fitting. Elements beyond Kr have scalar-relativistic core potentials, and lighter ones no relativity.", "search": "The learned potential OrbMol-v2 searched each molecule's shapes, conformers and spins. It sought the path from random guesses with the bonds half made, and by drawing the free molecules together, and followed each saddle down on both sides. Isomers of one complex are taken to interconvert freely.", "structures": "The lowest few forms of each molecule and the lowest path's saddles were relaxed in ωB97X-D3(BJ), in def2-TZVP with def2-SVP on C and H. So were that path's intermediates, and the reactants' complex and the deepest one where the potential binds them by over 34 kJ/mol, in one whole spin. That functional also gave the harmonic vibrations (by finite differences), the dipoles, the Mayer bond orders and the Hirshfeld charges, whose free atoms are spherical, spin-restricted Hartree–Fock ones.", "energies": "Single points on those structures in def2-TZVPD, with no counterpoise correction. ωB97M-V is the main method, and each molecule has the spin that is lowest in it. Open shells are unrestricted, and so is a singlet saddle, pair's complex or molecule with a partly filled d shell, where ωB97X-D3(BJ) finds that lower. Those states were tested for stability only in that functional, from which the others start. The d⁰ molecules of Cr, Ru and Os were tested too, unless a doubt says otherwise, but are taken as open shells only where all four functionals prefer that by 8 kJ/mol or more, since exact exchange favours it. Other singlet molecules are restricted and untested. r²SCAN has no exact exchange, and usually puts barriers too low. Spin–orbit coupling is left out, but for the levels of free O, OH and halogen atoms, which are from separate first-order PBE0 runs in our DFT code.", "CCSD(T)": "On restricted Hartree–Fock orbitals with a frozen core, in def2-TZVPP, plus MP2's change on going to def2-QZVPP. It isn't extrapolated to a complete basis. Transition metals' outer s and p shells, and the d shells of Ga to Br and In to I, are correlated in these valence bases with no counterpoise correction, which overbinds their saddles and complexes (by up to 26 kJ/mol, or 39%, in a few tests in MP2).", "thermal_terms": "Ideal gases at 1 bar, of rigid rotors with unscaled harmonic vibrations, each in one conformer. The entropy of modes under about 100 cm⁻¹ is damped by Grimme's formula. All the methods share these terms.", "rates": "Transition-state theory from the free reactants over each saddle, with Eckart's tunnelling. That is in series with their meeting, as hard spheres 5 Å across, and with the products' parting, by detailed balance with such a meeting (or for a single product, with its falling apart at kT/h). They're forward rates, in the limit of high pressure, with any complex in a steady state. An error of 10 kJ/mol changes one eightfold at 300 °C. The shared entropies' error can be tenfold too, and isn't in the spread."}, "known_errors": ["Against measurements on small molecules, ωB97M-V missed three of our five marks. Its reaction enthalpies are off by 7 kJ/mol on average (8%) in 27 cases with no transition metal, which passed, and by 20 (24%) in 14 with one, which missed. Its 16 rates of abstraction are off threefold on average, which passed. Its 12 other rates are off twentyfold, and their changes between like cases by 106%, which missed. The worst are its only two of transition metals: Ti(NMe2)4 with NH3 is ten million times too slow, for no known reason, and Fe(CO)4 with H2, which changes spin, 20,000 times too fast. Its 20 activation energies are off by 7 kJ/mol (42%), which missed. In that order CCSD(T), which lacks that Ti case, is off by 6%, 16%, elevenfold, eightfold and 21%. Four more cases have no calculated rate. Nearly all the rates are of silanes and germanes, and none is of Mo, W, Ru, Rh or Ir, nor of an exchange between centres, a silylation, an addition to an oxo or a transfer of O.", "In 47 random cases with a rate, most of them small, a separate search from other random starts gave one over ten times higher in 1 (2%), by 300,000 times, and over ten times lower in 2.", "DFT refines only the potential's lowest saddle for a stage, unless that fails. "], "molecules": {"MoOF4": {"spin": "singlet", "reacting_bonds": ["Mo–F 1.84 Å, order 0.90"], "charges_e": ["Mo +1.13"], "dipole_D": 0.24, "symmetry_number": 4}, "SiH2I2": {"spin": "singlet", "reacting_bonds": ["Si–I 2.41 Å, order 1.18"], "charges_e": ["Si +0.24"], "dipole_D": 0.84, "symmetry_number": 2}, "MoOF3I": {"spin": "singlet", "reacting_bonds": ["Mo–I 2.60 Å, order 1.21"], "charges_e": ["Mo +0.98"], "dipole_D": 1.1, "symmetry_number": 1}, "SiH2FI": {"spin": "singlet", "reacting_bonds": ["Si–F 1.60 Å, order 1.11"], "charges_e": ["Si +0.39"], "dipole_D": 1.24, "symmetry_number": 1}}, "reaction_enthalpy_at_298_K_kJ_mol": {"ωB97M-V": -26.5, "PW6B95-D3(BJ)": -35.5, "PBE0-D3(BJ)": -27.1, "r²SCAN-D4": -29.5, "CCSD(T)": -39.0, "range": "12.5 kJ/mol, 40% of their mean size", "signs": "agree"}, "of_which_zero_point_kJ_mol": 0.5, "reaction_entropy_at_298_K_J_mol_K": 18.5, "ωB97M-V_reaction_free_energy_at_1_bar_kJ_mol": {"100 °C": -33.5, "200 °C": -35.4, "300 °C": -37.4, "400 °C": -39.3}, "paths": [{"whole_spin": "singlet", "tries": 192, "path": "The lowest found. A lower one may exist.", "stages": [{"saddle_between": "the reactants' complex and an intermediate with both the old and the new bonds, by descents in DFT", "imaginary_mode_cm-1": "73i", "enthalpy_over_the_free_reactants_at_298_K_kJ_mol": {"ωB97M-V": 42.7, "PW6B95-D3(BJ)": 36.5, "PBE0-D3(BJ)": 44.1, "r²SCAN-D4": 46.6, "CCSD(T)": 35.9, "range": "10.7 kJ/mol, 26% of their mean size", "signs": "agree"}, "of_which_zero_point_kJ_mol": 2.0, "entropy_at_298_K_J_mol_K": -176.0, "parting": ["Mo–F 2.04 Å, order 0.46", "Si–I 2.50 Å, order 0.88"], "forming": ["Mo–I 2.84 Å, order 0.69", "Si–F 2.12 Å, order 0.29"], "charge_on_the_first_reactants_atoms_e": -0.11, "structure_Å": "Mo 0.00 0.00 0.00; F -1.03 1.42 0.53; F 1.46 -1.06 -0.32; F 1.41 1.47 -0.14; F -0.48 0.12 -1.75; O -0.95 -1.18 0.64; I 1.17 0.29 2.57; Si 2.55 2.10 1.53; H 1.78 3.32 1.29; H 3.63 1.58 0.69; I 3.79 2.70 3.58"}]}], "rates": {"°C": [100, 200, 300, 400], "log10_rate_constant_cm3_per_molecule_and_s": {"ωB97M-V": [-21.6, -20.2, -19.3, -18.6], "PW6B95-D3(BJ)": [-20.8, -19.6, -18.7, -18.1], "PBE0-D3(BJ)": [-21.8, -20.4, -19.4, -18.7], "r²SCAN-D4": [-22.2, -20.7, -19.6, -18.9], "CCSD(T)": [-20.7, -19.5, -18.7, -18.1], "range": [1.5, 1.2, 0.9, 0.8]}, "ωB97M-V_log10_chance_per_collision": [-12.0, -10.6, -9.7, -9.0], "ωB97M-V_limited_at_300_°C_by": "a saddle", "ωB97M-V_tunnelling_factor_at_the_highest_saddle": [1.0, 1.0, 1.0, 1.0]}, "doubts": ["Some of these results are doubtful; see the notes after them."], "notes_on_the_results": {"doubts": ["In DFT the singlet path stops at an intermediate, and the rest of the way wasn't followed, so a higher saddle may have been missed."]}, "run_times": ["search over shapes, conformers and spins, with the learned potential OrbMol-v2, 4 runs (5 to 6 atoms): 8 to 22 s each on 4 vCPUs (AMD EPYC, Intel Xeon).", "ωB97X-D3(BJ) relaxations and vibrations, and single points in four functionals, in PySCF, 2 runs (6 atoms): 175 to 306 s each on 8 vCPUs (AMD EPYC).", "ωB97X-D3(BJ) relaxations and vibrations, and single points in four functionals, in PySCF, 2 runs (5 atoms): 83 to 118 s each on 4 vCPUs (AMD EPYC, Intel Xeon).", "search for a reaction's path, with the learned potential OrbMol-v2, 2 runs (11 atoms): 165 to 267 s each on 16 vCPUs (Intel Xeon).", "ωB97X-D3(BJ) saddle search and vibrations, and single points in four functionals, in PySCF (11 atoms): 3,337 s on 16 vCPUs (Intel Xeon).", "CCSD(T) in a triple-zeta basis, and MP2 in that and a quadruple-zeta one, in PySCF (11 atoms): 8,368 s on 32 vCPUs (AMD EPYC).", "CCSD(T) in a triple-zeta basis, and MP2 in that and a quadruple-zeta one, in PySCF, 2 runs (5 to 6 atoms): 122 to 485 s each on 8 vCPUs (AMD EPYC).", "CCSD(T) in a triple-zeta basis, and MP2 in that and a quadruple-zeta one, in PySCF (6 atoms): 723 s on 16 vCPUs (AMD EPYC).", "CCSD(T) in a triple-zeta basis, and MP2 in that and a quadruple-zeta one, in PySCF (5 atoms): 98 s on 4 vCPUs (AMD EPYC)."]}